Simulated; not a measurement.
{"formula": "Ba2Cu2PaSe5", "space_group": "C2/m", "property": "effective masses", "method": {"name": "r²SCAN+rVV10 without spin–orbit coupling or phonons, as the bare bands' conductivity masses, averaged over each edge's carriers at 300 K", "program": "The DFT code and BoltzTraP2 26.3.1", "known_error": "We have no test on magnets or on bands as narrow as its holes', whose masses depend strongly on the functional, and whose real carriers often hop as small polarons."}, "notes": ["A carrier's mass is the harmonic mean over directions.", "The distance to the next band is the least at one k-point, among the states within 0.1 eV of the edge.", "The moments are held in their order, which a real crystal may have lost at 300 K. Another order, even of nearly the same energy, can halve or double a heavy mass.", "Values are capped at 50 mₑ. A heavier mass is only rough, and the interpolation's noise can make it far too light.", "In reality an actinide's 5f bands are much changed by spin–orbit coupling and by correlation, which are left out, so the figures for any edge that is made of them are only a rough guide.", "The remaining notes are on the crystal's structure and ground state.", "Few compounds of Pa have been made, so a missing competing phase is likelier than usual.", "A partly filled 5f shell has several states in r²SCAN, and a calculation can end in one that is up to 0.1 eV per atom above the lowest, with another gap and another ranking of the magnetic orders.", "r²SCAN puts the filled 5f levels of protactinium too high and the empty ones too low, so the real gap may be much wider than r²SCAN's.", "The ground state's band edges weren't searched for again with spin–orbit coupling, so its gap with that may be too wide. The ground state's two gaps alone don't show whether spin–orbit coupling has inverted the bands.", "With spin–orbit coupling a gap in r²SCAN+rVV10 is usually too narrow, unless the bands are inverted, so it needn't be nearer the real one than the gap without.", "r²SCAN+rVV10 can choose the wrong magnetic order, or give one to a crystal that really has none."], "caution": "Some of these results are doubtful; see the notes after them.", "structure": {"cell": {"a": 14.04, "b": 4.24, "c": 9.694, "beta": 115.74}, "sites": [["Ba", "4i", 0.1753, 0, 0.6953], ["Cu", "4i", 0.4482, 0, 0.7092], ["Pa", "2a", 0, 0, 0], ["Se", "2d", 0, 0.5, 0.5], ["Se", "4i", 0.1478, 0, 0.3131], ["Se", "4i", 0.382, 0, 0.0624]], "relaxed_in": "r²SCAN+rVV10", "starting_structure": "a guess, made by putting other elements into another crystal's structure, and relaxing or resizing it with learned potentials"}, "values": {"electron_mass_mₑ": 0.66, "electron_masses_by_direction_mₑ": {"along [10−1]": 0.46, "along b": 0.66, "at 22° from [101]": 1.2}, "electron_density_of_states_mass_mₑ": 0.66, "effective_density_of_conduction_states_at_300_K_per_cm3": 1.3e+19, "distance_to_the_next_conduction_band_of_its_spin_eV": 0.45, "hole_mass_mₑ": 28, "hole_masses_by_direction_mₑ": {"along b": 19, "at 3° from c": 20, "at 3° from the normal to the bc plane": "over 50"}, "hole_density_of_states_mass_mₑ": 18, "effective_density_of_valence_states_at_300_K_per_cm3": 1.9e+21, "distance_to_the_next_valence_band_of_its_spin_eV": 0.61}, "ground_state": {"method": "r²SCAN+rVV10", "program": "dft", "energy_above_hull_meV_per_atom": 0, "magnetic_order": "antiferromagnetic"}, "notes_on_the_results": {"notes": ["Spin–orbit coupling, which is left out, takes much of r²SCAN+rVV10's gap, so the real masses may be far from these, and even several times lighter.", "Holes: 19.3 mₑ along b, 20.0 at 3° from c and 190 at 3° from the normal to the bc plane, with a harmonic mean of 28.0. Their density-of-states mass, with all bands and valleys, is 17.7 mₑ. At the edge's own wavevector, the next band of its spin lies 0.99 eV lower. Among the states within 0.1 eV of the edge, that vertical distance falls to about 0.61 eV.", "The gap of these bands, 0.34 eV, is well under HSE06's, 1.36, so their edges may be other states than the real ones, or have other shapes.", "The magnetic cell is twice as large as the crystal's primitive cell. That folds the bands, so the next band can be the same one, brought from another wavevector.", "The remaining notes are on the crystal's structure and ground state.", "The ground state's moments on protactinium are the spins alone, without the orbital moments that spin–orbit coupling brings. The real moments on protactinium, and their order, may be quite different, or they may vanish.", "Against the structure on which the magnetic orders were first compared, the lowest one's relaxation strains the crystal by up to 1.5% and shifts atoms by up to 0.06 Å."]}, "run_times": {"this_property": ["r²SCAN+rVV10 single point with band energies, 6 runs (20 atoms, 240 k-points, spin-polarised): from 1.7 min (bands at 62 k-points) to 13 min (bands at 206 k-points) on 16 vCPUs, summing to 38 min.", "BoltzTraP2, band interpolation and Boltzmann transport (20 atoms, 4 bands, 445 irreducible k-points): 3 s on 4 vCPUs (AMD EPYC).", "Together these used 10 vCPU-hours."]}}